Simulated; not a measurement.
{"title": "Electromigration barriers: the Li vacancy in LiAl", "crystal": {"formula": "LiAl", "structure": "B32", "space group": "Fd-3m (227)", "r²SCAN conventional cell's edges in Å, and its angles": [6.344, 6.344, 6.344, 90.0, 90.0, 90.0]}, "method": "Plane-wave PAW DFT in our DFT code, in a periodic cell of 108 sites, at the perfect crystal's lattice at 0 K, with no spin–orbit coupling or zero-point energy. The learned potential PET-MAD proposed the starting structures, and gives none of the values. Structures and vibrations are r²SCAN's, without spin, with 0.25 eV of Gaussian smearing and k-points about 0.23 Å⁻¹ apart. Energies are single points on an interpolated mesh that is three times as fine, extrapolated from 0.15 eV of smearing to none, each with a search for lower electronic and magnetic states at 0.33 Å⁻¹. PBEsol and RPBE take those structures, scaled to their own volumes of the crystal. The smooth cutoff's middle is 360 eV in r²SCAN and 360 eV in the others. Each energy is corrected to zero pressure, by r²SCAN's stress and bulk modulus.", "lab_check": "This method missed its lab check. The main method differed from the measured values of 12 energies of vacancies' formation and migration by 12% on average; 5 elements' activation energies of self-diffusion by 3% on average; 5 elements' diffusion coefficients at high temperatures by a factor of 6.9 on average (all too low); 7 tracers' activation energies in compounds by 27% on average (5 too high); and 4 tracers' diffusion coefficients in compounds by a factor of 110 on average (all too low). Those are in Al, Co, Cu, Mo, MoSi2, Ni2Si, Ni3Al, NiAl, TiAl and W, and we found no firm value for Ru, Rh or Ir. Only the compounds' tracers were outside our limits. Compounds were taken as exactly stoichiometric, though a slight excess of one element can move their energies by more than these misses.", "our_tests": "In r²SCAN, in five or six crystals of high symmetry, cells of over twice the size moved 24 single defects' formation energies by 2% on average (0.13 eV at most), and 10 vacancies' barriers by 2% (0.08 eV). One of those cells' 9 searches for an interstitial missed its lowest form, by 0.2 eV. Denser k-points moved such energies by under 1% on average, and prefactors by up to threefold. A second search, on another potential, repeated 20 of 20 defects' barriers, and VASP's single points differed on 13 by under 1% on average (0.04 eV at most). A search can still miss a lower form or route. ", "about": "As this defect travels it carries 1 Li atom the other way. A migration barrier is the highest saddle of the lowest route found on which the defect advances without end, over the lowest form that has the same atoms, which needn't lie on that route. How much it carries depends on its number too, so the activation energy adds its formation energy, with atoms taken from or given to the bulk. That is an effective energy at 300 °C, with the chemical potentials that the bulk's single defects set at the exact composition. Rates are from classical harmonic transition-state theory, with the forms in equilibrium with each other, and are poor for barriers under about 0.15 eV. All methods use r²SCAN's vibrations of all the free atoms, in which any mode under 1.0 THz counts as that, but for a saddle's unstable one. Diffusion is that of a walk on the listed hops. A hop with no prefactor of its own takes that of r²SCAN's limiting one, and a form with no vibrations of its own takes the entropy of r²SCAN's lowest. The walk's count of parallel paths can be threefold off. The temperatures stand for a working chip, an accelerated test and the hottest step in making its wiring, at zero pressure. The current's force isn't calculated here. Lengths are in Å, volumes in Å³, charges in e and moments in μB. Bader charges are rough, and are left out where the program found their basins unstable.", "search": {"about": "The potential tried hops of near atoms of either element into an empty site, and of two in a chain where one alone fell back. The defect had to stay within about 5 Å across, with at most three further misplaced atoms or empty sites. It sought no saddle over 7 eV. r²SCAN screened the likely hops by single points, and refined the lowest routes by climbing-image elastic bands.", "on the potential": {"forms": 8, "elastic bands": 4}, "in r²SCAN": {"single points": 2, "relaxations": 1, "elastic bands": 1}}, "supercell": [[0.0, 9.5155, 9.5155], [9.5155, 0.0, 9.5155], [9.5155, 9.5155, 0.0]], "perfect crystal, in r²SCAN": {"Li": {"mean Bader charge": 0.85, "mean Bader volume": 3.7}, "Al": {"mean Bader charge": -0.85, "mean Bader volume": 28.2}}, "forms, with energies over each method's lowest": [{"form": 1, "energy, eV": {"r²SCAN": 0.0, "PBEsol": 0.0, "RPBE": 0.0}, "in r²SCAN": {"parts": [{"part": "Li vacancy", "neighbours": {"Li": "4 at 2.50", "Al": "4 at 2.69, 6 at 3.21"}, "neighbours in the perfect cell": {"Al": "4 at 2.75, 6 at 3.17", "Li": "4 at 2.75"}, "neighbours' mean Bader charges": {"Li": 0.85, "Al": -0.77}}], "structure": {"elements, in order": "Li53Al54", "positions": [[3.3142, 3.3146, 3.3139], [7.9047, 7.9043, 4.7481], [6.2015, 6.2014, 3.314], [11.1267, 11.1268, 4.748], [9.5157, 9.5156, 3.1699], [7.9045, 4.7483, 7.9041], [6.2019, 3.3136, 6.2011], [11.0961, 7.9351, 7.9352], [9.5197, 6.3514, 6.3514], [14.2827, 11.1266, 7.9042], [12.68, 9.5111, 6.3509], [11.1263, 4.7479, 11.1266], [9.5154, 3.1698, 9.5155], [14.283, 7.9046, 11.1267], [12.6801, 6.3507, 9.5115], [17.4461, 11.1004, 11.1001], [15.8612, 9.5156, 9.5153], [4.748, 7.9045, 7.9046], [3.3136, 6.2021, 6.2017], [7.9348, 11.0959, 7.935], [6.3509, 9.5196, 6.3513], [11.1265, 14.2825, 7.9044], [9.5114, 12.6798, 6.351], [7.9346, 7.9349, 11.0959], [6.351, 6.3513, 9.5196], [11.0961, 11.0962, 11.0959], [9.5152, 9.5155, 9.5154], [14.2732, 14.2732, 11.0954], [12.6804, 12.6799, 9.5193], [11.1265, 7.9047, 14.2826], [9.5112, 6.3511, 12.6796], [14.2733, 11.0954, 14.2733], [12.68, 9.5195, 12.6795], [17.4507, 14.2732, 14.2733], [15.8601, 12.6864, 12.6867], [4.7479, 11.1265, 11.1266], [3.1695, 9.5156, 9.5154], [7.9046, 14.2829, 11.1267], [6.3511, 12.6797, 9.5112], [11.1, 17.446, 11.1002], [9.5155, 15.8611, 9.5155], [7.9048, 11.1264, 14.2828], [6.3509, 9.5114, 12.6796], [11.0957, 14.2733, 14.2733], [9.5194, 12.6799, 12.6799], [14.273, 17.4508, 14.2734], [12.6862, 15.8599, 12.6865], [11.1002, 11.1004, 17.4458], [9.5156, 9.5154, 15.8611], [14.2732, 14.2732, 17.4511], [12.6862, 12.6863, 15.86], [17.4461, 17.4464, 17.4463], [15.8601, 15.86, 15.8601], [1.6073, 1.6075, 1.6076], [0.0001, 0.0002, -0.0001], [4.758, 4.7577, 1.5446], [3.1714, 3.1715, -0.0095], [7.9082, 7.9081, 1.6074], [6.3439, 6.3439, -0.0094], [4.7575, 1.5446, 4.7577], [3.1715, -0.0096, 3.1716], [7.9711, 4.7581, 4.7579], [6.3083, 3.207, 3.2072], [11.1023, 7.9284, 4.7563], [9.5252, 6.3437, 3.1715], [7.9082, 1.6074, 7.9079], [6.3438, -0.0094, 6.3438], [11.1023, 4.7563, 7.9286], [9.5251, 3.1717, 6.3437], [14.2748, 7.9287, 7.9287], [12.6869, 6.3441, 6.3442], [1.5444, 4.7579, 4.7576], [-0.0098, 3.1717, 3.1718], [4.7576, 7.9708, 4.7576], [3.2068, 6.3084, 3.2068], [7.9285, 11.1023, 4.7564], [6.344, 9.5249, 3.1716], [4.7578, 4.7578, 7.9702], [3.207, 3.2072, 6.3081], [7.9171, 7.9173, 7.9173], [6.3082, 6.3086, 6.3083], [11.1139, 11.1138, 7.9171], [9.5155, 9.5155, 6.3389], [7.9283, 4.7563, 11.1023], [6.3438, 3.1717, 9.5246], [11.1137, 7.9173, 11.1135], [9.5153, 6.3388, 9.5155], [14.2749, 11.1024, 11.1023], [12.6922, 9.5156, 9.5155], [1.6073, 7.9082, 7.9081], [-0.0095, 6.344, 6.3438], [4.7562, 11.1024, 7.9286], [3.1716, 9.5249, 6.3439], [7.9286, 14.2747, 7.9286], [6.3441, 12.6869, 6.3443], [4.7561, 7.9284, 11.1023], [3.1716, 6.3438, 9.5247], [7.9171, 11.1138, 11.1136], [6.3387, 9.5155, 9.5156], [11.1025, 14.2745, 11.1022], [9.5154, 12.692, 9.5154], [7.9285, 7.9287, 14.2746], [6.344, 6.3441, 12.6869], [11.1024, 11.1022, 14.2745], [9.5153, 9.5154, 12.6919], [14.2732, 14.2732, 14.2733], [12.687, 12.6868, 12.6869]]}}}], "hops, with energies likewise": [{"hop": 1, "from form": 1, "to form": 1, "moves": ["Li goes 2.25 Å along about ⟨111⟩, from Li's site to Li's site"], "saddle, eV": {"r²SCAN": 0.12, "PBEsol": 0.13, "RPBE": 0.11}, "r²SCAN Vineyard prefactor from form 1, THz": 2.6}], "directions": {"in any direction": {"the hops in one period of r²SCAN's route, each in some orientation and sense": [1, 1], "limiting hop": {"r²SCAN": 1, "PBEsol": 1, "RPBE": 1}, "migration barrier, eV": {"r²SCAN": 0.12, "PBEsol": 0.13, "RPBE": 0.11, "spread": "0.02 eV, or 15% of their mean size"}, "r²SCAN migration volume": 3.4, "rates": {"r²SCAN unstable mode, i THz": 3.1, "r²SCAN Vineyard prefactor from form 1, in the fixed cell, THz": 2.6, "prefactor with thermal expansion, as used, THz": 6.5, "log10 of the passages over one such saddle each way, per second, over the number of defects in the lowest form": {"100 °C": {"r²SCAN": 11.1, "PBEsol": 11.1, "RPBE": 11.3, "spread": 0.2}, "300 °C": {"r²SCAN": 11.7, "PBEsol": 11.7, "RPBE": 11.9, "spread": 0.2}, "400 °C": {"r²SCAN": 11.9, "PBEsol": 11.9, "RPBE": 12.0, "spread": 0.1}}}, "log10 of the defect's own diffusion coefficient at 300 °C, in cm²/s": {"r²SCAN": -3.6, "PBEsol": -3.6, "RPBE": -3.4}, "limiting saddle, in r²SCAN": {"moving atoms": [{"element": "Li", "off the straight line": 0.0, "neighbours": {"Al": "6 at 2.67", "Li": "6 at 3.24"}, "Bader charge": 0.84, "Bader volume": 3.7}], "structure": {"elements, in order": "Li53Al54", "positions": [[3.9647, 3.9647, 3.9647], [7.9087, 7.9087, 4.7483], [6.2092, 6.2093, 3.2893], [11.2354, 11.236, 4.6404], [9.5359, 9.5362, 3.1815], [7.9087, 4.7482, 7.9087], [6.2085, 3.2901, 6.2084], [11.0876, 7.9317, 7.932], [9.5199, 6.3505, 6.3506], [14.2983, 11.1029, 7.9245], [12.6625, 9.5204, 6.3423], [11.2363, 4.6395, 11.2366], [9.5363, 3.1818, 9.5363], [14.2979, 7.9248, 11.1027], [12.6625, 6.342, 9.5206], [17.4408, 11.0945, 11.0942], [15.8731, 9.5131, 9.5129], [4.7477, 7.9085, 7.9085], [3.2896, 6.2086, 6.2086], [7.9317, 11.0872, 7.9322], [6.3503, 9.5195, 6.3508], [11.1029, 14.2981, 7.9247], [9.5199, 12.6628, 6.3425], [7.932, 7.9318, 11.0871], [6.3499, 6.3507, 9.5199], [11.0974, 11.0975, 11.0975], [9.5111, 9.5108, 9.5106], [14.2745, 14.2744, 11.0979], [12.6824, 12.6823, 9.5129], [11.1028, 7.9248, 14.298], [9.5205, 6.3423, 12.6623], [14.2747, 11.0976, 14.2745], [12.6825, 9.5131, 12.6823], [17.4475, 14.2784, 14.278], [15.8632, 12.6858, 12.686], [4.6401, 11.2361, 11.2361], [3.1815, 9.5366, 9.536], [7.9248, 14.2983, 11.1026], [6.3423, 12.6626, 9.5205], [11.0948, 17.4413, 11.0946], [9.5135, 15.8734, 9.5131], [7.9249, 11.1026, 14.2983], [6.3424, 9.5204, 12.6623], [11.0976, 14.2746, 14.2744], [9.5127, 12.6823, 12.6824], [14.2781, 17.4478, 14.278], [12.6859, 15.8629, 12.686], [11.0945, 11.0949, 17.4408], [9.5131, 9.5129, 15.8736], [14.278, 14.2781, 17.4474], [12.6859, 12.6859, 15.8626], [17.4495, 17.4493, 17.4498], [15.8627, 15.8629, 15.8626], [1.6226, 1.6227, 1.6227], [0.0089, 0.0089, 0.0086], [4.7453, 4.7452, 1.5384], [3.1692, 3.1692, -0.0432], [7.9145, 7.9145, 1.6107], [6.3433, 6.3435, -0.0031], [4.7454, 1.5382, 4.7453], [3.1691, -0.043, 3.1693], [7.9728, 4.7606, 4.7603], [6.3915, 3.1843, 3.1843], [11.1024, 7.92, 4.7554], [9.5252, 6.3428, 3.174], [7.9144, 1.6111, 7.9144], [6.3436, -0.0033, 6.3436], [11.1026, 4.7554, 7.9198], [9.5252, 3.1743, 6.3425], [14.2718, 7.9298, 7.9298], [12.6864, 6.3438, 6.3437], [1.5382, 4.7451, 4.7452], [-0.0435, 3.1691, 3.1691], [4.7603, 7.9728, 4.7604], [3.1843, 6.3913, 3.1844], [7.9199, 11.1023, 4.7556], [6.3427, 9.5251, 3.174], [4.7603, 4.7604, 7.9728], [3.1843, 3.1843, 6.3912], [7.9206, 7.9204, 7.9208], [6.3067, 6.3068, 6.3067], [11.1014, 11.1016, 7.9326], [9.5304, 9.5304, 6.3189], [7.9198, 4.7556, 11.1024], [6.3425, 3.1742, 9.5252], [11.1016, 7.9328, 11.1014], [9.5307, 6.3185, 9.5306], [14.2742, 11.1012, 11.1011], [12.6887, 9.5153, 9.515], [1.6112, 7.9144, 7.9144], [-0.0031, 6.3435, 6.3435], [4.7555, 11.1026, 7.9199], [3.1742, 9.5253, 6.3426], [7.9298, 14.2721, 7.9299], [6.344, 12.6864, 6.3438], [4.7552, 7.9201, 11.1026], [3.1741, 6.3426, 9.5253], [7.9328, 11.1014, 11.1013], [6.3184, 9.5304, 9.5305], [11.1011, 14.274, 11.1012], [9.5151, 12.6887, 9.5151], [7.9299, 7.9298, 14.2718], [6.3437, 6.344, 12.6863], [11.101, 11.1011, 14.2741], [9.5151, 9.515, 12.6885], [14.2738, 14.2736, 14.2736], [12.6867, 12.6866, 12.6867]]}}}}, "for reference, copper's vacancy, calculated alike": {"migration barrier, eV": {"r²SCAN": 0.81, "PBEsol": 0.82, "RPBE": 0.69}, "activation energy, with its formation, eV": {"r²SCAN": 1.96, "PBEsol": 2.07, "RPBE": 1.68}}, "notes_on_the_results": {"doubts": ["In r²SCAN, PBEsol and RPBE one defect would take over 5% of the sites (stoichiometric) at some temperature up to 400 °C, so the dilute model gives no values there."]}, "run_times": ["r²SCAN relaxation of the crystal, and its stresses in each functional, in our DFT code (4 atoms): 29 s on 16 vCPUs (AMD EPYC).", "r²SCAN relaxation in our DFT code (108 atoms): 8 s on 16 vCPUs (AMD EPYC).", "r²SCAN single point, with a search for lower electronic states, in our DFT code, 3 runs (107 to 108 atoms): 11 to 14 s each on one H200.", "PBEsol single point, with a search for lower electronic states, in our DFT code, 3 runs (107 to 108 atoms): 10 to 13 s each on one H200.", "RPBE single point, with a search for lower electronic states, in our DFT code, 3 runs (107 to 108 atoms): 9 to 11 s each on one H200.", "r²SCAN vibrations in our DFT code, 4 runs (107 to 108 atoms): 8 to 29 s each on one H200.", "search for forms and paths on a learned potential (107 atoms): 175 s on 16 vCPUs (AMD EPYC).", "r²SCAN single points on proposed structures in our DFT code (107 atoms): 6 s on one H200.", "r²SCAN relaxation in our DFT code (107 atoms): 6 s on one H200.", "r²SCAN climbing-image elastic band in our DFT code (107 atoms): 13 s on one H200."]}